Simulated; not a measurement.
{"material": "Pm-3m NiAl(110) on I4/mmm Sr₂TiO₄(001)", "family": "metals on semiconductors and insulators", "design": {"substrate": "Sr2TiO4", "film": "NiAl", "fit": 1}, "method": "One abrupt interface between two stoichiometric slabs in vacuum, at 0 K, with the film strained to the substrate. Indices are on the axes of each space group's standard setting. Each crystal was relaxed beforehand in r²SCAN+rVV10 in VASP. The learned potential PET-MAD ranked its faces and endings, and with D3 chose the arrangement, and but for magnetic metals and some other magnets set the film's thinning and inner displacements and each slab's far face, which DFT holds as they are. r²SCAN+rVV10 in our DFT code (PAW, 480 eV, dipole correction) relaxed up to 6 Å on each side of the interface, and the same atoms of each slab alone, for up to three pairs of endings. The values are those of the pair with the highest work of separation less the cost of its two cuts, which is the potential's less what the bare slabs gain in DFT. Band edges are those of the unstrained bulk crystals in HSE06, plus any spin–orbit shift from r²SCAN in VASP, lined up by the atoms' potentials in each slab's middle, and followed to the interface along any field there.", "check_against_measurements": {"summary": "The barriers were compared with published measurements on 249 pairs, whatever face was measured and with a pair's two barriers related by its measured gap, and were 0.45 eV off for electrons and 0.53 for holes (root mean square), with the largest misses on wide gaps. Their differences between two substrates under one metal beat predicting none, though for electrons only narrowly without the gaps of over 5 eV, but those between two metals on one substrate didn't: they were 0.44 eV off against 0.38, though 70% of those measured at 0.2 eV or more had the right sign. The works were compared with those of 62 pairs, mostly from liquid drops on ceramics or glass and then raised by 28% (the median by which the solid metals' calculated surface energies exceed their liquids' measured surface tensions), and were 0.76 J/m² too high on average, most of all on nitrides, SiC and diamond, and their differences were worse than predicting none (1.04 against 0.54 J/m²). The dipole is unchecked. Where two metals' barriers were calculated to differ by 0.65 eV or more, the measured difference was typically a third of that, so a ranking of metals is the calculation's, and may not hold in real contacts. The 25 electron barriers that were calculated at 0.6 eV or less, with 1.5 eV or more for holes, were 0.5 eV too low on average. About a fifth of the library was added after this comparison: most of its magnets, ordered alloys and semimetals, every crystal of over 24 atoms, and those with Pr, Nd or a noble gas. Eleven electron barriers with those metals, seven of them Cr's, were then 0.77 eV off, or 0.43 without Cr on BN, which was 2.2 eV too low. Three more were stopped unfinished.", "properties": {"electron barrier": {"bar": "missed, with an error in a change of substrate of 0.63 eV, against a bar of 0.40 and 1.31 for predicting no change", "least_change_taken_as_resolved": "0.65 eV"}, "hole barrier": {"bar": "missed, with an error in a change of substrate of 0.80 eV, against a bar of 0.40 and 1.71 for predicting no change", "least_change_taken_as_resolved": "0.8 eV"}}, "failed": {"a barrier's change between two metals on one substrate": "an error of 0.44 eV, against a bar of 0.40 and 0.38 for predicting no change", "work of separation": "an error in a change of 1.04 J/m², against a bar of 0.45 and 0.54 for predicting no change"}}, "known_limit": "Against measurements of liquid metals on crystals with a gap, this method's works of separation did worse than predicting no change. They are those of ideal, clean faces, and can be many times the measured ones, above all on diamond, SiC and nitrides. Our DFT code often warns that a k-mesh, which is shifted off Γ, lacks the crystal's symmetry. For 107 bulk crystals with that warning, the HSE06 gaps were within 0.1 eV of VASP's. Its effect on the slabs is untested.", "warnings": ["Nothing tests how far the two crystals would react in time, or whether this interface could be grown. Other faces, endings or oxygen contents can give very different values."], "caution": "Some of these results are doubtful; see the notes after them.", "substrate": {"formula": "Sr2TiO4", "space_group": "I4/mmm", "lattice_lengths_A": [3.881, 3.881, 12.579], "face": "(001)", "cells_in_the_ending": 1, "outer_planes_before_relaxing": "SrO, TiO₂ at 2.0 Å", "on_the_relaxed_bare_face": "each element's outermost atom lies at a depth of 0.0 Å for O, 0.2 Å for Sr and 1.9 Å for Ti", "hse06_gap_eV": 3.53, "r2scan_rvv10_gap_without_spin_orbit_coupling_eV": 2.43, "spin_orbit_coupling_included": true, "bare_ionisation_energy_eV": 4.86, "bare_electron_affinity_eV": 1.32}, "film": {"formula": "NiAl", "space_group": "Pm-3m", "lattice_lengths_A": [2.857, 2.857, 2.857], "face": "(110)", "cells_in_the_ending": 1, "outer_planes_before_relaxing": "NiAl, NiAl at 2.0 Å", "on_the_relaxed_bare_face": "each element's outermost atom lies at a depth of 0.0 Å for Al and 0.2 Å for Ni", "note": "The lattice lengths are the unstrained crystal's, and the bare levels the strained film's.", "bare_work_function_eV": 4.88}, "fit": "4 cells of NiAl(110) on 3 of Sr₂TiO₄(001), with [001] along [1-10], in 45.2 Å² and 111 atoms; the film is strained by +1.9% and −4.0% in the plane and +1.7% along its normal", "values": {"electron_barrier_eV": 0.21, "hole_barrier_eV": 3.32, "work_of_separation_J_per_m2": 1.09, "shortest_distance_across_A": 1.86, "interface_dipole_eV": 3.35}, "standard_errors": {"electron_barrier_eV": 0.2, "hole_barrier_eV": 0.2, "interface_dipole_eV": 0.2}, "definitions": {"electron_barrier_eV": "The substrate's conduction edge less the Fermi level.", "hole_barrier_eV": "The Fermi level less the substrate's valence edge.", "work_of_separation_J_per_m2": "The energy to part the interface into two relaxed slabs, with the film still strained.", "shortest_distance_across_A": "The shortest distance between an atom of the substrate and one of the film.", "interface_dipole_eV": "How far joining raises the film's levels against the substrate's, from where a common vacuum level puts them.", "standard_errors": "Rough allowances for tied endings, a field in a slab, charge in r²SCAN's bands or a semimetal's gap on the k-mesh. They aren't statistical, and leave out the method's own error."}, "search": ["the learned potential PET-MAD, with D3's dispersion, relaxed 32 placings, and has a work of separation of 1.12 J/m² for this one", "Sr₂TiO₄ ends, before relaxing and in one cell of its face, in SrO, TiO₂ at 2.0 Å", "NiAl ends, before relaxing and in one cell of its face, in NiAl, NiAl at 2.0 Å"], "other_endings": [], "bonding": "shortest distance across 1.86 Å (Al–O, the film's atom first); contacts within 1.17 times their covalent radii and 0.7 Å of both atoms' shortest: Al–O 4.4 per nm² at 1.86 Å, Al–Sr 4.4 per nm² at 3.14 Å, Ni–Sr 13.3 per nm² at 3.31–3.65 Å", "structure": {"cell_A": [[3.881, 3.881, 0.0], [-7.763, 3.881, 0.0], [0.0, 0.0, 43.2]], "symbols": "O Sr Ti O O Sr O O Sr Ti O O Sr O O Sr Ti O O Sr O O Sr Ti O O Sr O O Sr Ti O O Sr O O Sr Ti O O Sr O O Sr Ti O O Sr O O Sr Ti O O Sr O O Sr Ti O O Sr O Ni Al Ni Al Ni Al Ni Al Ni Al Ni Al Ni Al Ni Al Ni Al Ni Al Ni Al Ni Al Ni Al Ni Al Ni Al Ni Al Ni Al Ni Al Ni Al Ni Al Ni Al Ni Al Ni Al Ni Al", "substrate_atoms": 63, "positions_from_the_learned_potential_A": [[-3.89, 3.88, 6.77], [-1.94, 5.83, 6.94], [-3.88, 3.89, 8.71], [-1.94, 3.88, 8.73], [-3.88, 5.82, 8.72], [-1.94, 5.82, 10.57], [-3.89, 3.88, 10.72], [-1.94, 5.82, 13.04], [-3.88, 3.88, 13.2], [-1.94, 5.82, 15.03], [-3.88, 5.82, 15.03], [-1.94, 3.88, 15.03], [-3.88, 3.88, 16.86], [-1.94, 5.82, 17.02], [-3.78, 3.79, 19.4], [-1.96, 5.85, 19.48], [-3.87, 3.87, 21.3], [-1.94, 3.88, 21.53], [-3.87, 5.79, 21.26], [-1.98, 5.86, 23.19], [-4.05, 4.06, 23.51], [3.87, 3.88, 6.77], [1.95, 1.95, 6.94], [0.0, 0.0, 8.71], [-5.83, 3.88, 8.73], [-0.0, 1.94, 8.72], [1.94, 1.94, 10.57], [3.88, 3.88, 10.72], [1.94, 1.94, 13.04], [-7.76, 3.88, 13.2], [1.94, 1.94, 15.03], [0.0, 1.94, 15.03], [-5.82, 3.88, 15.03], [0.0, 0.0, 16.86], [1.94, 1.94, 17.02], [-3.88, 7.76, 19.28], [-5.82, 5.82, 19.48], [-3.88, 7.76, 21.32], [-5.79, 3.87, 21.26], [-0.01, 1.97, 21.26], [-5.82, 5.82, 23.08], [-3.88, 7.76, 23.13], [-0.01, 3.88, 6.77], [-1.94, 1.95, 6.94], [0.0, 3.89, 8.71], [1.94, 3.88, 8.73], [-0.0, 5.82, 8.72], [-1.94, 1.94, 10.57], [-0.0, 3.88, 10.72], [-1.94, 1.94, 13.04], [0.0, 3.88, 13.2], [-1.94, 1.94, 15.03], [-3.88, 1.94, 15.03], [1.94, 3.88, 15.03], [0.0, 3.88, 16.86], [-1.94, 1.94, 17.02], [-0.09, 3.97, 19.4], [-1.91, 1.91, 19.48], [-0.0, 3.88, 21.3], [1.91, 3.89, 21.26], [-3.88, 1.94, 21.53], [-1.89, 1.9, 23.19], [0.18, 3.71, 23.5], [-0.48, 2.43, 36.3], [-2.9, 2.91, 36.43], [-1.93, 3.88, 34.28], [-1.45, 1.46, 34.33], [-0.48, 2.43, 32.28], [-2.91, 2.91, 32.27], [-1.93, 3.88, 30.24], [-1.44, 1.45, 30.22], [-0.46, 2.45, 28.22], [-2.9, 2.91, 28.2], [-1.94, 3.88, 26.24], [-1.43, 1.44, 26.26], [-5.33, 3.4, 36.3], [-7.75, 3.88, 36.43], [-6.79, 4.85, 34.28], [-2.42, 6.31, 34.33], [-5.33, 3.4, 32.28], [-7.76, 3.88, 32.27], [-6.79, 4.85, 30.2], [-2.42, 6.31, 30.22], [-5.31, 3.42, 28.22], [-7.76, 3.89, 28.12], [1.04, 1.04, 26.12], [-2.44, 6.33, 26.26], [1.46, 4.37, 36.3], [-0.96, 4.86, 36.43], [-3.87, 1.94, 34.28], [0.49, 3.4, 34.33], [1.46, 4.37, 32.28], [-0.96, 4.85, 32.27], [-3.87, 1.94, 30.24], [0.49, 3.4, 30.25], [1.44, 4.35, 28.22], [-0.97, 4.86, 28.2], [-3.88, 1.94, 26.23], [0.35, 3.54, 25.33], [-3.39, 5.34, 36.3], [-5.81, 5.83, 36.43], [-4.84, 6.79, 34.28], [-4.36, 4.37, 34.33], [-3.39, 5.34, 32.28], [-5.82, 5.82, 32.27], [-4.84, 6.8, 30.2], [-4.36, 4.37, 30.25], [-3.41, 5.32, 28.22], [-5.82, 5.83, 28.13], [-4.91, 6.73, 26.12], [-4.22, 4.23, 25.33]], "relaxed_positions_A": [[-3.89, 3.88, 6.77], [-1.94, 5.83, 6.94], [-3.88, 3.89, 8.71], [-1.94, 3.88, 8.73], [-3.88, 5.82, 8.72], [-1.94, 5.82, 10.57], [-3.89, 3.88, 10.72], [-1.94, 5.82, 13.04], [-3.88, 3.88, 13.2], [-1.94, 5.82, 15.03], [-3.88, 5.82, 15.03], [-1.94, 3.88, 15.03], [-3.88, 3.88, 16.86], [-1.94, 5.82, 17.02], [-3.79, 3.79, 19.37], [-1.96, 5.84, 19.49], [-3.88, 3.88, 21.28], [-1.94, 3.88, 21.5], [-3.87, 5.8, 21.25], [-1.97, 5.86, 23.18], [-4.05, 4.06, 23.5], [3.87, 3.88, 6.77], [1.95, 1.95, 6.94], [0.0, 0.0, 8.71], [-5.83, 3.88, 8.73], [-0.0, 1.94, 8.72], [1.94, 1.94, 10.57], [3.88, 3.88, 10.72], [1.94, 1.94, 13.04], [-7.76, 3.88, 13.2], [1.94, 1.94, 15.03], [0.0, 1.94, 15.03], [-5.82, 3.88, 15.03], [0.0, 0.0, 16.86], [1.94, 1.94, 17.02], [-3.88, 7.76, 19.25], [-5.82, 5.82, 19.48], [-3.88, 7.76, 21.31], [-5.79, 3.87, 21.25], [-0.01, 1.97, 21.25], [-5.82, 5.82, 23.09], [-3.88, 7.76, 23.11], [-0.01, 3.88, 6.77], [-1.94, 1.95, 6.94], [0.0, 3.89, 8.71], [1.94, 3.88, 8.73], [-0.0, 5.82, 8.72], [-1.94, 1.94, 10.57], [-0.0, 3.88, 10.72], [-1.94, 1.94, 13.04], [0.0, 3.88, 13.2], [-1.94, 1.94, 15.03], [-3.88, 1.94, 15.03], [1.94, 3.88, 15.03], [0.0, 3.88, 16.86], [-1.94, 1.94, 17.02], [-0.09, 3.97, 19.37], [-1.92, 1.92, 19.49], [0.0, 3.88, 21.28], [1.91, 3.89, 21.25], [-3.88, 1.94, 21.5], [-1.9, 1.91, 23.18], [0.17, 3.71, 23.5], [-0.48, 2.43, 36.31], [-2.9, 2.91, 36.45], [-1.93, 3.88, 34.3], [-1.45, 1.46, 34.35], [-0.48, 2.43, 32.3], [-2.91, 2.91, 32.29], [-1.94, 3.88, 30.26], [-1.45, 1.46, 30.22], [-0.45, 2.46, 28.21], [-2.9, 2.9, 28.21], [-1.94, 3.88, 26.25], [-1.42, 1.43, 26.25], [-5.33, 3.4, 36.31], [-7.75, 3.88, 36.45], [-6.79, 4.85, 34.3], [-2.42, 6.31, 34.35], [-5.33, 3.4, 32.3], [-7.76, 3.88, 32.29], [-6.79, 4.85, 30.22], [-2.42, 6.31, 30.22], [-5.3, 3.43, 28.21], [-7.76, 3.88, 28.13], [1.05, 1.05, 26.15], [-2.45, 6.34, 26.25], [1.46, 4.37, 36.31], [-0.96, 4.86, 36.45], [-3.88, 1.94, 34.3], [0.49, 3.4, 34.35], [1.46, 4.37, 32.3], [-0.97, 4.85, 32.29], [-3.88, 1.94, 30.26], [0.49, 3.4, 30.26], [1.43, 4.34, 28.21], [-0.98, 4.87, 28.21], [-3.88, 1.94, 26.25], [0.34, 3.55, 25.34], [-3.39, 5.34, 36.31], [-5.81, 5.83, 36.45], [-4.85, 6.79, 34.3], [-4.36, 4.37, 34.35], [-3.39, 5.34, 32.3], [-5.82, 5.82, 32.29], [-4.84, 6.8, 30.22], [-4.37, 4.37, 30.26], [-3.42, 5.31, 28.21], [-5.82, 5.82, 28.17], [-4.92, 6.72, 26.15], [-4.22, 4.22, 25.34]], "largest_force_eV_per_A": 0.01}, "notes_on_the_results": {"warnings": ["The Fermi level has reached r²SCAN's own conduction band, whose carriers hold it back, so the barriers are less sure. The edges are read just behind the relaxed atoms."]}, "run_times": ["structure search with the learned potential PET-MAD and D3 (111 atoms): 184 s on 16 vCPUs (AMD EPYC).", "r²SCAN+rVV10 potentials and edges of a bulk crystal in our DFT code (7 atoms): 4 s on 16 vCPUs (AMD EPYC).", "HSE06 band edges of a bulk crystal in our DFT code (7 atoms): 5 s on 16 vCPUs (AMD EPYC).", "r²SCAN+rVV10 relaxation of a slab in our DFT code, 3 runs (48 to 111 atoms): 60 to 313 s each on 16 vCPUs (Intel Xeon).", "r²SCAN+rVV10 single point of a slab in our DFT code, 3 runs (48 to 111 atoms): 18 to 452 s each on 16 vCPUs (AMD EPYC, Intel Xeon)."]}